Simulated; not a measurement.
{"property": "how strain changes a point defect's energies", "host": "wurtzite GaN", "formula": "GaN", "defect": "Sn on a site of Ga paired with an interstitial H", "symbol": "Sn_Ga–H_i", "method": "Plane-wave PAW DFT, in a supercell of 156 sites with one k-point away from Γ, Gaussian smearing of 0.01 eV and no symmetry, at 0 K and without vibrations, dispersion or spin–orbit coupling. Each charge starts from its own lowest site, structure and spin, which a search of many sites, rebonded shapes and random moves had found in r²SCAN and HSE06, without strain and with an older build. HSE06 relaxed the atoms to 0.005 eV/Å without strain, and to 0.01 at each strain of the series. DD-r²SCAN and r²SCAN each moved the atoms again, without strain. Each method has its own lattice and elastic constants, and its cutoff's middle is 510 eV in HSE06, 570 eV in DD-r²SCAN and 570 eV in r²SCAN. DD-r²SCAN is a dielectric-dependent global hybrid on r²SCAN, whose 18.4% of exact exchange is the inverse of r²SCAN's optical permittivity. G₀W₀ gives only the slope of the host's gap, on r²SCAN's orbitals and lattice and among 6×6×2 k-points, and warned that its gap or screening isn't converged. Each relaxed cell was searched for lower electronic states. A strained one starts from the unstrained structure and magnetic order, so another form may come lower under strain. Dipoles come from the stress less the perfect supercell's, averaged over the defect's own symmetry. Charged formation energies have Kumagai and Oba's correction, with r²SCAN's static permittivity and its slope in the strain. Their dipoles take the band edge's own slope, in place of the program's estimated offset.", "known_error": "Against measurements, and as a share of their mean size, HSE06 missed the volumes of 12 dopants in Si, Ge, GaAs and diamond by 20% on average, the pressure shifts of 16 levels in Si, Ge, GaAs and InP by 19%, and the traceless dipoles of 6 defects in Si and diamond by 26%, with every clear sign right. Most of those levels' shifts are largely the band's own. No other host was checked, and so no oxide or nitride.", "definitions": "Strain and stress are positive in tension. The conventional cell's a lies along x and its b in the plane of x and y, and tensors are listed as xx, yy, zz, yz, xz and xy. The elastic dipole is minus the formation energy's slope in the strain, with the atoms' chemical potentials fixed. The relaxation volume is that energy's slope in the pressure, where 1 Å³ is 6.24 meV/GPa. It's the crystal's change of volume at a fixed number of sites. An atom's listed neighbours are only its nearest, and may leave out bonds that are over about a tenth longer. A charged defect's values depend on where its electrons go, and have the Fermi level tied to the valence band's top unless they name the conduction band. Where a strain splits either edge, dipoles and slopes take its mean, while the series takes the highest valence state and the lowest conduction one. Under biaxial strain the crystal is a film on the named plane with a free face, and under uniaxial stress a bar along the named direction with free sides, both by linear elasticity. Slopes are for the printed orientation under each equivalent plane or direction. The series takes at each sign the one that lowers the energy most, as if the defect could turn. Each charge is oriented and turned by itself, so the difference of two charges' printed slopes needn't be a level's. The values hold only for the printed form and its copies under the host's symmetry. Any form on an unlike site or along an unlike bond (basal instead of along c, or the reverse) wasn't strained, though it can lie close in energy and have slopes of the other sign.", "notes": ["At the charge +2: In the search this pair lay above its separated parts at every Fermi level, so it isn't bound, and would last only while they can't move."], "host_crystal": {"space_group": "P6_3mc", "a_b_c_Å": {"HSE06": [3.185, 3.185, 5.178], "DD-r²SCAN": [3.171, 3.171, 5.157], "r²SCAN": [3.184, 3.184, 5.184]}, "volume_per_atom_Å3": {"HSE06": 11.37, "DD-r²SCAN": 11.23, "r²SCAN": 11.38}, "bulk_modulus_GPa": {"HSE06": 199, "DD-r²SCAN": 209, "r²SCAN": 196}, "elastic_constants_in_HSE06_GPa": {"C11": 368, "C12": 134, "C13": 96, "C33": 402, "C44": 101, "C66": 117}, "band_gap_eV": {"HSE06": 3.22, "DD-r²SCAN": 3.81, "r²SCAN": 2.37}, "gap_under_pressure_meV_per_GPa": {"HSE06": 38.6, "DD-r²SCAN": 37.6, "r²SCAN": 35.7, "G₀W₀": 46.2}, "dipole_to_add_per_unit_charge_for_the_conduction_band_in_HSE06_eV": [5.9, 5.9, 11.2, 0.0, 0.0, 0.0]}, "states": [{"charge": 2, "net_spin_μB": 0, "structure_in_HSE06": {"point_group_within_0.1_Å": "1", "in_words": "One H lies between the sites, with 1 N at 1.03 Å. One Sn has 4 N at 2.03 to 2.06 Å, and lies on a site of Ga, which in the perfect crystal has 4 neighbours at a mean 1.95 Å.", "nearest_atoms_Å": ["H 0.84 0.81 0.83", "Sn -0.84 -0.81 -0.83", "N 0.76 1.80 1.09", "N 0.84 -1.76 -1.47", "N -2.50 -1.77 -1.48", "N -0.83 1.12 -1.48", "N -0.83 -0.80 1.22"]}, "Bader_charges_and_volumes_in_HSE06": "H +0.36 e and 2.2 Å³; Sn +2.08 e and 12.8 Å³; the perfect host's Ga +1.69 e and 9.1 Å³; the perfect host's N -1.69 e and 13.7 Å³", "elastic_dipole_eV": {"HSE06": [17.7, 13.0, 10.8, -1.2, 0.3, 0.4], "DD-r²SCAN": [18.4, 13.6, 11.3, -1.3, 0.3, 0.4], "r²SCAN": [18.6, 14.0, 11.4, -1.3, 0.3, 0.4]}, "relaxation_volume_Å3": {"HSE06": 11.1, "DD-r²SCAN": 11.1, "r²SCAN": 12.0}, "relaxation_volume_with_the_Fermi_level_at_the_conduction_band_Å3": {"HSE06": 23.5, "DD-r²SCAN": 23.1, "r²SCAN": 23.4}, "slopes_of_the_formation_energy": {"meV_per_%_of_biaxial_strain": {"(0 0 1)": {"HSE06": -255, "DD-r²SCAN": -266, "r²SCAN": -273}}, "meV_per_%_of_strain_under_uniaxial_stress": {"[1 0 0]": {"HSE06": -117, "DD-r²SCAN": -121, "r²SCAN": -123}, "[1 1 0]": {"HSE06": -75, "DD-r²SCAN": -78, "r²SCAN": -81}, "[0 1 0]": {"HSE06": -67, "DD-r²SCAN": -69, "r²SCAN": -72}}}}, {"charge": 0, "net_spin_μB": 0, "structure_in_HSE06": {"point_group_within_0.1_Å": "m", "in_words": "One Sn has 1 H at 1.82 Å and 4 N at 2.07 to 2.10 Å, and lies on a site of Ga, which in the perfect crystal has 4 neighbours at a mean 1.95 Å. One H lies between the sites, with 1 Sn at 1.82 Å and 2 Ga at 1.92 to 1.93 Å.", "nearest_atoms_Å": ["Sn -0.73 -0.42 -0.33", "H 0.73 0.42 0.33", "Ga 0.76 2.23 -0.34", "Ga 2.31 -0.46 -0.34", "N 0.83 -1.54 -1.10", "N -0.92 1.49 -1.10", "N -0.91 -0.53 1.74", "N -2.46 -1.42 -1.00"]}, "Bader_charges_and_volumes_in_HSE06": "Sn +2.08 e and 12.1 Å³; H -0.56 e and 4.9 Å³", "elastic_dipole_eV": {"HSE06": [10.4, 11.0, 13.4, -0.3, -0.6, -0.6], "DD-r²SCAN": [10.9, 11.5, 14.1, -0.3, -0.5, -0.5], "r²SCAN": [10.7, 11.3, 13.8, -0.3, -0.5, -0.5]}, "relaxation_volume_Å3": {"HSE06": 9.4, "DD-r²SCAN": 9.4, "r²SCAN": 9.7}, "slopes_of_the_formation_energy": {"meV_per_%_of_biaxial_strain": {"(0 0 1)": {"HSE06": -150, "DD-r²SCAN": -156, "r²SCAN": -155}}, "meV_per_%_of_strain_under_uniaxial_stress": {"[1 0 0], [1 1 0]": {"HSE06": -47, "DD-r²SCAN": -48, "r²SCAN": -48}, "[0 1 0]": {"HSE06": -59, "DD-r²SCAN": -61, "r²SCAN": -60}}}}], "levels": [{"transition": "(+2/0)", "above_the_valence_band_eV": {"HSE06": 2.11, "DD-r²SCAN": 2.3, "r²SCAN": 1.5}, "growth_of_its_distance_from_the_valence_band_meV_per_GPa": {"HSE06": -6, "DD-r²SCAN": -5, "r²SCAN": -7}, "growth_of_its_distance_from_the_conduction_band_meV_per_GPa": {"HSE06": 44, "DD-r²SCAN": 43, "r²SCAN": 43}}], "agreement_of_the_methods": "Each of the defect's volumes and slopes has 3 methods. Of the 12 that aren't close to zero, they agree on every sign, and their range is a median 4% of the largest size. They agree on the order of the charges' volumes.", "series_in_HSE06": {"hydrostatic_pressure": {"volume_change_%": [-1.5, 0.0, 1.5], "pressure_GPa": [3.09, 0.0, -2.88], "band_gap_eV": [3.341, 3.225, 3.11], "charge_+2": {"change_in_formation_energy_meV": [210, 0, -205], "the_same_at_the_conduction_band_meV": [442, 0, -435], "mean_distance_from_H_to_its_1_nearest_N_Å": [1.029, 1.03, 1.03], "mean_distance_from_Sn_to_its_4_nearest_N_Å": [2.031, 2.039, 2.047]}, "charge_0": {"change_in_formation_energy_meV": [178, 0, -171], "mean_distance_from_Sn_to_its_1_nearest_H_Å": [1.818, 1.823, 1.827], "mean_distance_from_H_to_its_1_nearest_Sn_Å": [1.818, 1.823, 1.827]}, "(+2/0)_above_the_valence_band_eV": [2.09, 2.106, 2.123]}, "biaxial_strain_on_(0 0 1)": {"strain_%": [-2.0, -1.0, 0.0, 1.0, 2.0], "stress_GPa": [-9.77, -4.71, 0.0, 4.37, 8.4], "volume_change_per_unit_strain": 1.52, "band_gap_eV": [3.321, 3.282, 3.225, 3.094, 2.944], "rise_of_the_valence_top_beyond_its_mean_slope_meV": [15, 4, 0, 62, 137], "charge_+2": {"change_in_formation_energy_meV": [532, 261, 0, -136, -255], "the_same_at_the_conduction_band_meV": [724, 375, 0, -398, -817], "mean_distance_from_H_to_its_1_nearest_N_Å": [1.029, 1.03, 1.03, 1.03, 1.031], "mean_distance_from_Sn_to_its_4_nearest_N_Å": [2.022, 2.031, 2.039, 2.047, 2.056]}, "charge_0": {"change_in_formation_energy_meV": [306, 151, 0, -148, -293], "mean_distance_from_Sn_to_its_1_nearest_H_Å": [1.808, 1.815, 1.823, 1.83, 1.837], "mean_distance_from_H_to_its_1_nearest_Sn_Å": [1.808, 1.815, 1.823, 1.83, 1.837]}, "(+2/0)_above_the_valence_band_eV": [1.993, 2.051, 2.106, 2.1, 2.087]}, "uniaxial_stress_along_[1 0 0]_unless_another_is_named": {"strain_%": [-1.0, 0.0, 1.0], "stress_GPa": [-3.15, 0.0, 3.02], "volume_change_per_unit_strain": 0.52, "band_gap_eV": [3.206, 3.225, 3.166], "rise_of_the_valence_top_beyond_its_mean_slope_meV": [39, 0, 36], "charge_+2": {"direction": ["[0 1 0]", null, "[1 0 0]"], "change_in_formation_energy_meV": [142, 0, -47], "the_same_at_the_conduction_band_meV": [104, 0, -165], "mean_distance_from_H_to_its_1_nearest_N_Å": [1.03, 1.03, 1.029], "mean_distance_from_Sn_to_its_4_nearest_N_Å": [2.036, 2.039, 2.042]}, "charge_0": {"direction": ["[1 0 0]", null, "[0 1 0]"], "change_in_formation_energy_meV": [47, 0, -59], "mean_distance_from_Sn_to_its_1_nearest_H_Å": [1.816, 1.823, 1.816], "mean_distance_from_H_to_its_1_nearest_Sn_Å": [1.816, 1.823, 1.816]}, "(+2/0)_above_the_valence_band_eV": [2.059, 2.106, 2.1]}}, "run_times": ["HSE06 relaxation and search for lower states of the perfect supercell, in the DFT code (156 atoms): 30 s on one H200.", "HSE06 relaxation and search for lower states, in the DFT code, 2 runs (157 atoms): 30 to 31 s each on one H100.", "HSE06 relaxations and searches for lower states under strain of the perfect supercell, in the DFT code, 4 runs (156 atoms): 46 to 88 s each on one H200.", "HSE06 relaxations and searches for lower states under strain, in the DFT code, 2 runs (157 atoms): 181 to 187 s each on one H100.", "DD-r²SCAN relaxation and search for lower states of the perfect supercell, in the DFT code (156 atoms): 40 s on one H200.", "DD-r²SCAN relaxation and search for lower states, in the DFT code, 2 runs (157 atoms): 38 to 40 s each on one H100.", "r²SCAN relaxation and search for lower states of the perfect supercell, in the DFT code (156 atoms): 181 s on 8 vCPUs (AMD EPYC).", "r²SCAN relaxation and search for lower states, in the DFT code, 2 runs (157 atoms): 203 to 221 s each on 8 vCPUs (AMD EPYC 9755)."]}